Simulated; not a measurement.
{"formula": "PtP2S6", "space_group": "R3", "property": "effective masses", "method": {"name": "r²SCAN+rVV10 without spin–orbit coupling or phonons, as the bare bands' conductivity masses, averaged over each edge's carriers at 300 K", "program": "The DFT code and BoltzTraP2 26.3.1", "known_error": "In our tests against HSE06 with spin–orbit coupling, r²SCAN's mean masses were 8% off for the electrons of 12 semiconductors and 13% off for the holes of nine, which were mostly too light."}, "notes": ["A carrier's mass is the harmonic mean over directions.", "The distance to the next band is the least at one k-point, among the states within 0.1 eV of the edge.", "Coordinates of k are in the reciprocal axes of the conventional cell.", "The remaining notes are on the crystal's structure and ground state.", "The gap in r²SCAN+rVV10 is typically 20 to 30% too narrow, by our tests."], "structure": {"cell": {"a": 5.783, "c": 19.285}, "sites": [["Pt", "3a", 0, 0, 0], ["P", "3a", 0, 0, 0.2767], ["P", "3a", 0, 0, 0.3889], ["S", "9b", 0, 0.3185, 0.0812], ["S", "9b", -0.0016, 0.6808, 0.9187]], "relaxed_in": "r²SCAN+rVV10", "starting_structure": "a guess, made by putting other elements into another crystal's structure, and relaxing or resizing it with learned potentials"}, "values": {"electron_mass_mₑ": 1.5, "electron_masses_by_direction_mₑ": {"in the ab plane": 1.1, "along c": 5.4}, "electron_density_of_states_mass_mₑ": 5.3, "effective_density_of_conduction_states_at_300_K_per_cm3": 3.1e+20, "conduction_bottom_at": "near k = (0.37, −0.21, 0.56)", "distance_to_the_next_conduction_band_eV": 0.3, "hole_mass_mₑ": 2.5, "hole_masses_by_direction_mₑ": {"in the ab plane": 2.2, "along c": 3.5}, "hole_density_of_states_mass_mₑ": 10, "effective_density_of_valence_states_at_300_K_per_cm3": 8.1e+20, "valence_top_at": "near k = (0.67, −0.36, 0.3)", "distance_to_the_next_valence_band_eV": 0.01}, "ground_state": {"method": "r²SCAN+rVV10", "program": "dft", "energy_above_hull_meV_per_atom": 8, "magnetic_order": "none"}, "notes_on_the_results": {"notes": ["The remaining notes are on the crystal's structure and ground state.", "An estimate puts this formula's other structure higher. It rests on a stored DFT result in the DFT code's r²SCAN, shifted by a fit to the scale of the DFT code's r²SCAN+rVV10. Only the shift depends on a structure that a learned potential relaxed."]}, "run_times": {"this_property": ["r²SCAN+rVV10 single point with band energies, 3 runs (9 atoms, 4×4×4 k-mesh): from 7 s (bands at 2 k-points) to 13 s (bands at 56 k-points) on 4 vCPUs (AMD EPYC), summing to 30 s.", "r²SCAN+rVV10 single point with band energies, 4 runs (9 atoms, 4×4×4 k-mesh): from 11 s (bands at 278 k-points) to 16 s (bands at 320 k-points) on 16 vCPUs (AMD EPYC), summing to 53 s.", "BoltzTraP2, band interpolation and Boltzmann transport (9 atoms, 5 bands, 591 irreducible k-points): 31 s on 4 vCPUs (AMD EPYC).", "Together these used 18 vCPU-minutes."]}}